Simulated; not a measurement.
{"formula": "RaHg4F12", "space_group": "Im-3m", "property": "orbital make-up of the electronic states", "method": {"name": "r²SCAN, with Löwdin's projections of the states", "program": "our DFT code", "known_error": "In our tests on 61 crystals, our DFT code and VASP agreed within 0.05 eV on a centre and 1 point on a share nine times in ten, but another choice of orbitals often changes a share by 10 to 60% of itself, and typically moves a centre by 0.1 eV, or by 0.3 for an early metal's d and 0.7 for a metal's p."}, "notes": ["Our DFT code projects the states on free atoms' orbitals, made orthogonal by Löwdin's method, and our own script averages over energy, so counts and shares are approximate.", "A shell's centre is the mean energy of the middle 80% of its filled states, over all its element's atoms, and its marks are the means around their 10% and 90% points. Its count includes its share of the bonds, so a formally empty shell has one too.", "What a shell has below the lowest energy that is counted, as in the 2s bands of N, O and F, is left out, so its count can be short.", "Energies are from the Fermi level, and states are counted down to −12 eV, or −17 for Hg 5d. A shell may have gaps between its marks, so its centre is a mean and needn't be a level. Weight in a distant band can pull a mark far out, and the centre too.", "Densities of states are of both spins, and are converged to about 5%, except beside narrow peaks and in dips. Those at the Fermi level are averaged over about 0.1 eV, so beside a steep edge they take in its tail.", "The rest of the states lies in shells that aren't named, such as most elements' outer s, or in no orbital, as between the atoms. Most metals' empty p shells aren't projected on, so their neighbours' counts and shares take in part of that weight.", "The empty d shell of Ra is projected on for the shares, and not for the counts.", "The d shell of Ra is wide enough to take in part of the neighbours' states, so its weight at the Fermi level can be too high.", "These states are calculated without spin–orbit coupling, which would split Hg 5d.", "The remaining notes are on the crystal's structure and ground state.", "Nearly all the compounds of Ra from which the hull is built are copies of like elements' compounds, so a missing competing phase is likelier than usual."], "caution": "The crystal's structure or ground state is in some doubt; see the notes after the results.", "structure": {"cell": {"a": 8.806}, "sites": [["Ra", "2a", 0, 0, 0], ["Hg", "8c", 0.25, 0.25, 0.25], ["F", "24h", 0, 0.2319, 0.2319]], "relaxed_in": "r²SCAN", "starting_structure": "a guess, made by putting other elements into another crystal's structure, with its cell estimated from like compounds, by learned potentials and a fit to DFT's volumes"}, "values": {"filled_shells": {"Hg 5d": {"electrons_per_atom": 9.7, "centre_eV": -4.66, "lower_mark_eV": -6.4, "upper_mark_eV": -1.7}, "F 2p": {"electrons_per_atom": 5.7, "centre_eV": -2.67, "lower_mark_eV": -5.6, "upper_mark_eV": -1.5}}, "states_at_the_fermi_level_per_eV_per_atom": 0.28, "mean_states_per_eV_per_atom_in_ranges_from_the_fermi_level": {"−1.5 to 0 eV": 0.3, "−0.3 to 0 eV": 0.28, "0 to 0.3 eV": 0.29, "0 to 1.5 eV": 0.078}, "shares_at_the_fermi_level_percent": {"F 2p": 62, "Hg 5d": 36, "the rest": 1}, "states_at_the_fermi_level_per_eV_per_atom_of_its_element": {"Ra 6d": 0.006, "Hg 5d": 0.44, "F 2p": 0.25}}, "ground_state": {"method": "r²SCAN", "program": "our DFT code", "energy_above_hull_meV_per_atom": 37, "magnetic_order": "none"}, "notes_on_the_results": {"notes": ["Within 1.5 eV of the Fermi level the density of states, per eV and atom and averaged over about 0.1 eV, is highest (0.40) at −1.30 eV. Within 1.5 eV of the Fermi level it is lowest (0.000) at +1.25 eV.", "The remaining notes are on the crystal's structure and ground state.", "The crystal's relaxation began in space group Im-3 with 17 atoms in the primitive cell, and ended within 0.03 Å of the higher symmetry of space group Im-3m.", "The ground state's Fermi level lies about 0.4 eV below a gap of about 1.7 eV, with 2 holes between them for every 17 atoms.", "By the formula's charges, there are holes on its Hg or its anions, which r²SCAN may spread too far. So the real crystal may have moments or a gap, as most other salts with such holes do in our calculations."]}, "run_times": {"this_property": ["Our DFT code, r²SCAN single point with density of states, 2 runs (17 atoms, 6×6×6 k-mesh, 11×11×11 k-mesh for the density of states): 30 to 31 s each on 16 vCPUs (Intel Xeon).", "Of these, the runs added for the analysis of the shells (methods run: r²SCAN) used 8.3 vCPU-minutes.", "Of these, the runs added for the analysis of the Fermi level (methods run: r²SCAN) used 8.0 vCPU-minutes.", "A calculation may also rest on runs that weren't added for it."]}}